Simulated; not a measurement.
{"material": "P4/mmm TiAlN₂(001) [rock salt (100)] on I-4 Cu₂ZnGeTe₄(001)", "family": "metals on semiconductors and insulators", "design": {"substrate": "Cu2ZnGeTe4", "film": "TiAlN2", "fit": 1}, "method": "One abrupt interface between two stoichiometric slabs in vacuum, at 0 K, with the film strained to the substrate. Indices are on the axes of each space group's standard setting. Each crystal was relaxed beforehand in r²SCAN+rVV10 in VASP. The learned potential PET-MAD ranked its faces and endings, and with D3 chose the arrangement, and but for magnetic metals and some other magnets set the film's thinning and inner displacements and each slab's far face, which DFT holds as they are. r²SCAN+rVV10 in our DFT code (PAW, 480 eV, dipole correction) relaxed up to 6 Å on each side of the interface, and the same atoms of each slab alone, for up to three pairs of endings. The values are those of the pair with the highest work of separation less the cost of its two cuts, which is the potential's less what the bare slabs gain in DFT. Band edges are those of the unstrained bulk crystals in HSE06, plus any spin–orbit shift from r²SCAN in VASP, lined up by the atoms' potentials in each slab's middle, and followed to the interface along any field there.", "check_against_measurements": {"summary": "The barriers were compared with published measurements on 249 pairs, whatever face was measured and with a pair's two barriers related by its measured gap, and were 0.45 eV off for electrons and 0.53 for holes (root mean square), with the largest misses on wide gaps. Their differences between two substrates under one metal beat predicting none, though for electrons only narrowly without the gaps of over 5 eV, but those between two metals on one substrate didn't: they were 0.44 eV off against 0.38, though 70% of those measured at 0.2 eV or more had the right sign. The works were compared with those of 62 pairs, mostly from liquid drops on ceramics or glass and then raised by 28% (the median by which the solid metals' calculated surface energies exceed their liquids' measured surface tensions), and were 0.76 J/m² too high on average, most of all on nitrides, SiC and diamond, and their differences were worse than predicting none (1.04 against 0.54 J/m²). The dipole is unchecked. Where two metals' barriers were calculated to differ by 0.65 eV or more, the measured difference was typically a third of that, so a ranking of metals is the calculation's, and may not hold in real contacts. The 25 electron barriers that were calculated at 0.6 eV or less, with 1.5 eV or more for holes, were 0.5 eV too low on average. About a fifth of the library was added after this comparison: most of its magnets, ordered alloys and semimetals, every crystal of over 24 atoms, and those with Pr, Nd or a noble gas. Eleven electron barriers with those metals, seven of them Cr's, were then 0.77 eV off, or 0.43 without Cr on BN, which was 2.2 eV too low. Three more were stopped unfinished.", "properties": {"electron barrier": {"bar": "missed, with an error in a change of substrate of 0.63 eV, against a bar of 0.40 and 1.31 for predicting no change", "least_change_taken_as_resolved": "0.65 eV"}, "hole barrier": {"bar": "missed, with an error in a change of substrate of 0.80 eV, against a bar of 0.40 and 1.71 for predicting no change", "least_change_taken_as_resolved": "0.8 eV"}}, "failed": {"a barrier's change between two metals on one substrate": "an error of 0.44 eV, against a bar of 0.40 and 0.38 for predicting no change", "work of separation": "an error in a change of 1.04 J/m², against a bar of 0.45 and 0.54 for predicting no change"}}, "warnings": ["Spin–orbit coupling may close or invert Cu₂ZnGeTe₄'s gap, which these edges don't allow for, so they may be out by a few tenths of an eV.", "Under this face, TiAlN₂'s ordered cell has planes with unlike shares of Al and Ti, where a random alloy's are alike. So its bare levels and the values belong to this ordering and ending, and needn't be the alloy's.", "TiAlN₂ is a small ordered cell, which stands for a crystal whose mixed atoms are usually disordered.", "Nothing tests how far the two crystals would react in time, or whether this interface could be grown. Other faces, endings or oxygen contents can give very different values."], "caution": "Some of these results are doubtful; see the notes after them.", "substrate": {"formula": "Cu2ZnGeTe4", "space_group": "I-4", "lattice_lengths_A": [5.994, 5.994, 11.93], "face": "(001)", "cells_in_the_ending": 2, "outer_planes_before_relaxing": "CuGe, Te₄ at 1.5 Å, Cu₂Zn₂ at 3.0 Å", "on_the_relaxed_bare_face": "each element's outermost atom lies at a depth of 0.0 Å for Ge, 0.2 Å for Te, 0.4 Å for Cu and 1.7 Å for Zn", "hse06_gap_eV": 0.39, "r2scan_rvv10_gap_without_spin_orbit_coupling_eV": 0.04, "spin_orbit_coupling_included": true, "bare_ionisation_energy_eV": 5.48, "bare_electron_affinity_eV": 5.09}, "film": {"formula": "TiAlN2", "space_group": "P4/mmm", "lattice_lengths_A": [2.923, 2.923, 4.207], "face": "(001)", "cells_in_the_ending": 1, "outer_planes_before_relaxing": "TiN, AlN at 2.1 Å", "on_the_relaxed_bare_face": "each element's outermost atom lies at a depth of 0.0 Å for N, 0.0 Å for Ti and 2.0 Å for Al", "note": "The lattice lengths are the unstrained crystal's, and the bare levels the strained film's.", "bare_work_function_eV": 1.74}, "fit": "8 cells of TiAlN₂(001) on 2 of Cu₂ZnGeTe₄(001), with [1-10] along [110], in 71.9 Å² and 160 atoms; the film is strained by +2.5% and +2.5% in the plane and −1.4% along its normal", "values": {"electron_barrier_eV": 0.01, "hole_barrier_eV": 0.38, "work_of_separation_J_per_m2": 1.74, "shortest_distance_across_A": 2.03, "interface_dipole_eV": -3.37}, "standard_errors": {"electron_barrier_eV": 0.2, "hole_barrier_eV": 0.2, "interface_dipole_eV": 0.2}, "definitions": {"electron_barrier_eV": "The substrate's conduction edge less the Fermi level.", "hole_barrier_eV": "The Fermi level less the substrate's valence edge.", "work_of_separation_J_per_m2": "The energy to part the interface into two relaxed slabs, with the film still strained.", "shortest_distance_across_A": "The shortest distance between an atom of the substrate and one of the film.", "interface_dipole_eV": "How far joining raises the film's levels against the substrate's, from where a common vacuum level puts them.", "standard_errors": "Rough allowances for tied endings, a field in a slab, charge in r²SCAN's bands or a semimetal's gap on the k-mesh. They aren't statistical, and leave out the method's own error."}, "search": ["the learned potential PET-MAD, with D3's dispersion, relaxed 32 placings of 2 pairs of endings, and has a work of separation of 1.73 J/m² for this one", "Cu₂ZnGeTe₄(001) is made neutral by a partly filled outer plane, and ends, before relaxing and in 2 cells of its face, in CuGe, Te₄ at 1.5 Å, Cu₂Zn₂ at 3.0 Å", "TiAlN₂ ends, before relaxing and in one cell of its face, in TiN, AlN at 2.1 Å", "TiAlN₂'s indices are on its ordered cell's axes, and its (001) is the (100) face of its parent rock salt"], "other_endings": ["in the same DFT with TiAlN₂ ending in AlN, TiN at 2.1 Å, which ranks 0.35 J/m² behind: electron barrier 0.04 eV, hole barrier 0.35 eV, dipole −2.39 eV and work of separation 1.39 J/m², with a bare work function of 2.75 eV for TiAlN₂ and N–Cu nearest across (its joined cell's furthest atom, of Ge, moved 1.90 Å; less sure, for charge in r²SCAN's own bands, a rearranged joined cell and a rearranged bare slab)"], "bonding": "shortest distance across 2.03 Å (N–Cu, the film's atom first); contacts within 1.17 times their covalent radii and 0.7 Å of both atoms' shortest: N–Cu 1.4 per nm² at 2.03 Å, Ti–Ge 1.4 per nm² at 2.63 Å, Ti–Te 5.6 per nm² at 2.82–2.92 Å", "structure": {"cell_A": [[5.994, 5.994, 0.0], [-5.994, 5.994, 0.0], [0.0, 0.0, 48.0]], "symbols": "Cu Ge Te Te Te Te Cu Zn Cu Zn Te Te Te Te Cu Ge Cu Ge Te Te Te Te Cu Zn Cu Zn Te Te Te Te Cu Ge Cu Ge Te Te Te Te Cu Zn Cu Zn Te Te Te Te Cu Ge Cu Ge Te Te Te Te Cu Zn Cu Zn Te Te Te Te Cu Ge Al N Ti N Al N Ti N Al N Ti N Al N Ti N Al N Ti N Al N Ti N Al N Ti N Al N Ti N Al N Ti N Al N Ti N Al N Ti N Al N Ti N Al N Ti N Al N Ti N Al N Ti N Al N Ti N Al N Ti N Al N Ti N Al N Ti N Al N Ti N Al N Ti N Al N Ti N Al N Ti N Al N Ti N", "substrate_atoms": 64, "positions_from_the_learned_potential_A": [[3.64, 6.53, 7.88], [1.37, 9.97, 6.75], [1.09, 2.09, 7.08], [-1.35, 10.32, 7.06], [1.43, 7.29, 6.86], [-1.07, 3.93, 7.09], [2.97, 3.02, 8.57], [0.06, 0.18, 8.57], [2.91, 8.94, 8.5], [-0.08, 5.89, 8.59], [-1.58, 1.62, 10.16], [1.46, 10.46, 10.04], [-1.52, 7.54, 10.03], [1.53, 4.44, 10.13], [0.0, 3.0, 11.61], [-3.0, 5.99, 11.61], [0.0, 8.99, 11.61], [3.0, 5.99, 11.61], [-1.43, 10.49, 13.11], [1.43, 1.49, 13.11], [-1.43, 4.5, 13.11], [1.43, 7.49, 13.11], [-0.0, 0.0, 14.59], [-3.0, 8.99, 14.59], [0.0, 5.99, 14.59], [-3.0, 3.0, 14.59], [1.49, 4.56, 16.06], [-1.49, 7.43, 16.06], [-4.5, 4.56, 16.06], [4.5, 7.43, 16.06], [3.0, 5.99, 17.57], [-0.0, 8.99, 17.57], [-3.0, 5.99, 17.57], [-0.0, 3.0, 17.57], [-4.43, 7.5, 19.08], [4.43, 4.49, 19.08], [1.56, 7.5, 19.08], [-1.56, 4.49, 19.08], [-3.0, 8.99, 20.55], [-0.0, 0.0, 20.55], [3.0, 8.99, 20.55], [0.0, 5.99, 20.55], [-1.5, 1.56, 22.03], [1.5, 10.42, 22.03], [-1.5, 7.56, 22.03], [1.5, 4.43, 22.03], [0.0, 3.0, 23.54], [-3.0, 5.99, 23.54], [0.0, 8.99, 23.54], [3.0, 5.99, 23.54], [-1.38, 10.54, 25.03], [1.46, 1.54, 25.05], [-1.51, 4.41, 25.05], [1.33, 7.4, 25.03], [-5.95, 6.04, 26.53], [-2.91, 8.97, 26.48], [-0.04, 5.83, 26.6], [2.84, 8.89, 26.54], [1.87, 4.72, 28.06], [-1.2, 7.72, 28.03], [1.41, 10.48, 28.05], [-1.34, 1.59, 28.01], [-2.63, 5.84, 28.99], [-0.76, 4.22, 28.32], [-2.78, 6.0, 41.16], [-1.28, 4.5, 41.25], [-1.28, 4.5, 39.13], [-2.78, 5.99, 39.12], [-2.78, 5.99, 37.08], [-1.28, 4.49, 37.08], [-1.28, 4.5, 35.03], [-2.78, 5.99, 35.04], [-2.77, 5.99, 32.97], [-1.28, 4.49, 33.01], [-1.27, 4.48, 30.96], [-2.78, 5.99, 31.03], [0.22, 8.99, 41.16], [1.71, 7.49, 41.25], [1.72, 7.49, 39.13], [0.22, 8.99, 39.12], [0.22, 8.99, 37.08], [1.72, 7.49, 37.08], [1.72, 7.49, 35.03], [0.22, 8.99, 35.04], [0.22, 8.99, 32.99], [1.72, 7.49, 32.99], [1.72, 7.49, 30.98], [0.22, 8.99, 31.05], [-2.78, 3.0, 41.16], [-1.28, 1.5, 41.25], [-1.28, 1.5, 39.13], [-2.78, 3.0, 39.12], [-2.78, 3.0, 37.08], [-1.28, 1.5, 37.08], [-1.28, 1.5, 35.02], [-2.78, 3.0, 35.04], [-2.78, 3.01, 32.98], [-1.28, 1.5, 32.99], [-1.29, 1.49, 30.91], [-2.79, 3.0, 31.02], [0.22, 3.0, 41.16], [-4.28, 7.49, 41.25], [-4.27, 7.49, 39.13], [0.22, 3.0, 39.12], [0.22, 3.0, 37.08], [-4.27, 7.49, 37.08], [-4.27, 7.49, 35.02], [0.22, 3.0, 35.04], [0.22, 3.0, 32.99], [-4.27, 7.49, 32.99], [-4.3, 7.52, 30.98], [0.23, 2.98, 31.04], [0.22, 6.0, 41.16], [1.71, 4.5, 41.25], [1.72, 4.5, 39.13], [0.22, 5.99, 39.12], [0.22, 5.99, 37.08], [1.72, 4.49, 37.08], [1.72, 4.5, 35.02], [0.22, 5.99, 35.04], [0.21, 6.0, 32.98], [1.72, 4.5, 32.99], [1.71, 4.5, 30.91], [0.22, 6.01, 31.03], [3.22, 6.0, 41.16], [-1.28, 10.49, 41.25], [-1.28, 10.49, 39.13], [3.22, 5.99, 39.12], [3.22, 5.99, 37.08], [-1.28, 10.49, 37.08], [-1.28, 10.49, 35.02], [3.22, 5.99, 35.04], [3.22, 6.0, 32.98], [-1.28, 10.49, 32.98], [-1.29, 10.49, 30.97], [3.22, 6.0, 31.03], [-5.77, 6.0, 41.16], [-4.28, 4.5, 41.25], [-4.27, 4.5, 39.13], [-5.77, 5.99, 39.12], [-5.77, 5.99, 37.08], [-4.27, 4.49, 37.08], [-4.28, 4.5, 35.02], [-5.77, 5.99, 35.04], [-5.77, 5.99, 32.97], [-4.28, 4.5, 32.99], [-4.3, 4.47, 30.86], [-5.78, 6.0, 31.01], [-2.78, 8.99, 41.16], [-1.28, 7.49, 41.25], [-1.28, 7.49, 39.13], [-2.78, 8.99, 39.12], [-2.78, 8.99, 37.08], [-1.28, 7.49, 37.08], [-1.28, 7.49, 35.02], [-2.78, 8.99, 35.04], [-2.77, 8.98, 32.97], [-1.29, 7.49, 32.99], [-1.26, 7.51, 30.87], [-2.78, 8.99, 31.02]], "relaxed_positions_A": [[3.64, 6.53, 7.88], [1.37, 9.97, 6.75], [1.09, 2.09, 7.08], [-1.35, 10.32, 7.06], [1.43, 7.29, 6.86], [-1.07, 3.93, 7.09], [2.97, 3.02, 8.57], [0.06, 0.18, 8.57], [2.91, 8.94, 8.5], [-0.08, 5.89, 8.59], [-1.58, 1.62, 10.16], [1.46, 10.46, 10.04], [-1.52, 7.54, 10.03], [1.53, 4.44, 10.13], [0.0, 3.0, 11.61], [-3.0, 5.99, 11.61], [0.0, 8.99, 11.61], [3.0, 5.99, 11.61], [-1.43, 10.49, 13.11], [1.43, 1.49, 13.11], [-1.43, 4.5, 13.11], [1.43, 7.49, 13.11], [0.0, 0.0, 14.59], [-3.0, 8.99, 14.59], [0.0, 5.99, 14.59], [-3.0, 3.0, 14.59], [1.49, 4.56, 16.06], [-1.49, 7.43, 16.06], [-4.5, 4.56, 16.06], [4.5, 7.43, 16.06], [3.0, 5.99, 17.57], [0.0, 8.99, 17.57], [-3.0, 5.99, 17.57], [0.0, 3.0, 17.57], [-4.43, 7.5, 19.08], [4.43, 4.49, 19.08], [1.56, 7.5, 19.08], [-1.56, 4.49, 19.08], [-3.0, 8.99, 20.55], [0.0, 0.0, 20.55], [3.0, 8.99, 20.55], [0.0, 5.99, 20.55], [-1.5, 1.56, 22.03], [1.5, 10.42, 22.03], [-1.5, 7.56, 22.03], [1.5, 4.43, 22.03], [0.0, 3.0, 23.54], [-3.0, 5.99, 23.54], [0.0, 8.99, 23.54], [3.0, 5.99, 23.54], [-1.39, 10.52, 25.03], [1.45, 1.52, 25.04], [-1.5, 4.41, 25.05], [1.34, 7.4, 25.04], [-5.95, 6.03, 26.53], [-2.93, 8.96, 26.5], [-0.05, 5.84, 26.62], [2.85, 8.89, 26.56], [1.89, 4.75, 28.04], [-1.22, 7.72, 28.03], [1.43, 10.51, 28.05], [-1.3, 1.62, 28.0], [-2.64, 5.85, 29.02], [-0.72, 4.23, 28.4], [-2.79, 5.99, 41.23], [-1.3, 4.49, 41.32], [-1.29, 4.49, 39.21], [-2.79, 5.99, 39.19], [-2.79, 5.99, 37.15], [-1.29, 4.49, 37.15], [-1.3, 4.5, 35.08], [-2.79, 5.99, 35.1], [-2.78, 5.98, 32.99], [-1.28, 4.49, 33.04], [-1.27, 4.48, 30.96], [-2.79, 5.99, 31.03], [0.21, 8.99, 41.23], [1.7, 7.49, 41.32], [1.71, 7.49, 39.21], [0.21, 8.99, 39.19], [0.21, 8.99, 37.15], [1.71, 7.49, 37.15], [1.72, 7.48, 35.06], [0.21, 8.99, 35.1], [0.21, 8.99, 33.03], [1.71, 7.49, 33.02], [1.71, 7.48, 31.01], [0.2, 8.99, 31.08], [-2.79, 3.0, 41.23], [-1.3, 1.5, 41.32], [-1.29, 1.5, 39.21], [-2.79, 2.99, 39.19], [-2.79, 2.99, 37.15], [-1.29, 1.5, 37.15], [-1.3, 1.48, 35.07], [-2.79, 3.0, 35.1], [-2.79, 3.01, 33.0], [-1.29, 1.49, 33.03], [-1.31, 1.49, 30.92], [-2.8, 2.99, 31.04], [0.21, 3.0, 41.23], [-4.29, 7.49, 41.32], [-4.29, 7.49, 39.21], [0.21, 2.99, 39.19], [0.21, 2.99, 37.15], [-4.29, 7.49, 37.15], [-4.28, 7.48, 35.07], [0.21, 2.99, 35.1], [0.2, 3.0, 33.03], [-4.27, 7.47, 33.02], [-4.32, 7.52, 30.99], [0.23, 2.96, 31.07], [0.21, 5.99, 41.23], [1.7, 4.49, 41.32], [1.71, 4.49, 39.21], [0.21, 5.99, 39.19], [0.21, 5.99, 37.15], [1.71, 4.49, 37.15], [1.72, 4.5, 35.08], [0.21, 5.99, 35.1], [0.19, 5.99, 33.01], [1.71, 4.49, 33.02], [1.69, 4.5, 30.89], [0.21, 6.01, 31.05], [3.21, 5.99, 41.23], [-1.3, 10.49, 41.32], [-1.29, 10.49, 39.21], [3.2, 5.99, 39.19], [3.21, 5.99, 37.15], [-1.29, 10.49, 37.15], [-1.3, 10.5, 35.06], [3.21, 5.99, 35.1], [3.2, 5.99, 33.0], [-1.3, 10.49, 33.02], [-1.3, 10.49, 31.0], [3.2, 6.0, 31.04], [-5.78, 5.99, 41.23], [-4.29, 4.49, 41.32], [-4.29, 4.49, 39.21], [-5.79, 5.99, 39.19], [-5.78, 5.99, 37.15], [-4.29, 4.49, 37.15], [-4.28, 4.5, 35.08], [-5.78, 5.99, 35.1], [-5.77, 5.99, 33.0], [-4.28, 4.5, 33.02], [-4.31, 4.47, 30.85], [-5.79, 5.99, 31.03], [-2.79, 8.99, 41.23], [-1.3, 7.49, 41.32], [-1.29, 7.49, 39.21], [-2.79, 8.99, 39.19], [-2.79, 8.99, 37.15], [-1.29, 7.49, 37.15], [-1.3, 7.48, 35.08], [-2.79, 8.99, 35.1], [-2.79, 8.98, 33.0], [-1.3, 7.48, 33.02], [-1.28, 7.52, 30.88], [-2.79, 8.99, 31.03]], "largest_force_eV_per_A": 0.1}, "notes_on_the_results": {"known_limit": "Against measurements of liquid metals on crystals with a gap, this method's works of separation did worse than predicting no change. They are those of ideal, clean faces, and can be many times the measured ones, above all on diamond, SiC and nitrides. Our DFT code often warns that a k-mesh, which is shifted off Γ, lacks the crystal's symmetry. For 107 bulk crystals with that warning, the HSE06 gaps were within 0.1 eV of VASP's. Its effect on the slabs is untested. ", "warnings": ["Cu₂ZnGeTe₄'s bare levels, and so the dipole, are those of its partly filled plane, and may be far from a real surface's. So may the line-up, where the crystals hardly bond.", "The Fermi level has reached r²SCAN's own conduction band, whose carriers hold it back, so the barriers are less sure. The edges are read just behind the relaxed atoms.", "The joined cell has rearranged, moving an atom of Ge in Cu₂ZnGeTe₄ by 1.8 Å, and another search could end elsewhere.", "Alone, the slab of Cu₂ZnGeTe₄ has rearranged, moving an atom of Cu by 1.7 Å. Its bare levels are that slab's, and the work is measured against it."]}, "run_times": ["structure search with the learned potential PET-MAD and D3 (160 atoms): 228 s on 16 vCPUs (AMD EPYC).", "r²SCAN+rVV10 potentials and edges of a bulk crystal in our DFT code (8 atoms): 10 s on 16 vCPUs (AMD EPYC).", "HSE06 band edges of a bulk crystal in our DFT code (8 atoms): 16 s on 16 vCPUs (AMD EPYC).", "r²SCAN+rVV10 relaxation of a slab in our DFT code, 5 runs (64 to 160 atoms): 73 to 663 s each on 16 vCPUs (Intel Xeon).", "r²SCAN+rVV10 single point of a slab in our DFT code, 5 runs (64 to 160 atoms): 27 to 485 s each on 16 vCPUs (AMD EPYC, Intel Xeon)."]}